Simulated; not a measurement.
{"reaction": "BCl3 + CH3C(O)OH → BCl2OC(CH3)(O) + HCl", "what": "Protolysis in the gas: the CH3C(O)O of CH3C(O)OH takes the place of Cl on B, and that leaves with its H.", "about": "One reaction of two uncharged molecules in the gas. The first is a precursor for atomic layer or chemical vapour deposition, a fragment of one or the product of its earlier exchanges, and the other a co-reactant, etchant, by-product or radical that it may meet. Such reactions run where doses overlap, and are only analogues of those on a surface. The reaction was listed by rule, so the same pair may react faster in another way, and its molecules may never have been made. Each is taken as a monomer, though some, such as BH3 and many of Al's, dimerise. Formulas show which atoms are joined, and no multiple bonds.", "method": {"program": "PySCF 2.15.1, in Gaussian basis sets with density fitting. Elements beyond Kr have scalar-relativistic core potentials, and lighter ones no relativity.", "search": "The learned potential OrbMol-v2 searched each molecule's shapes, conformers and spins. It sought the path from random guesses with the bonds half made, and by drawing the free molecules together, and followed each saddle down on both sides. Isomers of one complex are taken to interconvert freely.", "structures": "The lowest few forms of each molecule and the lowest path's saddles were relaxed in ωB97X-D3(BJ), in def2-TZVP with def2-SVP on C and H. So were that path's intermediates, and the reactants' complex and the deepest one where the potential binds them by over 34 kJ/mol, in one whole spin. That functional also gave the harmonic vibrations (by finite differences), the dipoles, the Mayer bond orders and the Hirshfeld charges, whose free atoms are spherical, spin-restricted Hartree–Fock ones.", "energies": "Single points on those structures in def2-TZVPD, with no counterpoise correction. ωB97M-V is the main method, and each molecule has the spin that is lowest in it. Open shells are unrestricted, and so is a singlet saddle, pair's complex or molecule with a partly filled d shell, where ωB97X-D3(BJ) finds that lower. Those states were tested for stability only in that functional, from which the others start. The d⁰ molecules of Cr, Ru and Os were tested too, unless a doubt says otherwise, but are taken as open shells only where all four functionals prefer that by 8 kJ/mol or more, since exact exchange favours it. Other singlet molecules are restricted and untested. r²SCAN has no exact exchange, and usually puts barriers too low. Spin–orbit coupling is left out, but for the levels of free O, OH and halogen atoms, which are from separate first-order PBE0 runs in our DFT code.", "CCSD(T)": "On restricted Hartree–Fock orbitals with a frozen core, in def2-TZVPP, plus MP2's change on going to def2-QZVPP. It isn't extrapolated to a complete basis. Transition metals' outer s and p shells, and the d shells of Ga to Br and In to I, are correlated in these valence bases with no counterpoise correction, which overbinds their saddles and complexes (by up to 26 kJ/mol, or 39%, in a few tests in MP2).", "thermal_terms": "Ideal gases at 1 bar, of rigid rotors with unscaled harmonic vibrations, each in one conformer. The entropy of modes under about 100 cm⁻¹ is damped by Grimme's formula. All the methods share these terms.", "rates": "Transition-state theory from the free reactants over each saddle, with Eckart's tunnelling. That is in series with their meeting, as hard spheres 5 Å across, and with the products' parting, by detailed balance with such a meeting (or for a single product, with its falling apart at kT/h). They're forward rates, in the limit of high pressure, with any complex in a steady state. An error of 10 kJ/mol changes one eightfold at 300 °C. The shared entropies' error can be tenfold too, and isn't in the spread."}, "known_errors": ["Against measurements on small molecules, ωB97M-V missed three of our five marks. Its reaction enthalpies are off by 7 kJ/mol on average (8%) in 27 cases with no transition metal, which passed, and by 20 (24%) in 14 with one, which missed. Its 16 rates of abstraction are off threefold on average, which passed. Its 12 other rates are off twentyfold, and their changes between like cases by 106%, which missed. The worst are its only two of transition metals: Ti(NMe2)4 with NH3 is ten million times too slow, for no known reason, and Fe(CO)4 with H2, which changes spin, 20,000 times too fast. Its 20 activation energies are off by 7 kJ/mol (42%), which missed. In that order CCSD(T), which lacks that Ti case, is off by 6%, 16%, elevenfold, eightfold and 21%. Four more cases have no calculated rate. Nearly all the rates are of silanes and germanes, and none is of Mo, W, Ru, Rh or Ir, nor of an exchange between centres, a silylation, an addition to an oxo or a transfer of O.", "In 47 random cases with a rate, most of them small, a separate search from other random starts gave one over ten times higher in 1 (2%), by 300,000 times, and over ten times lower in 2.", "DFT refines only the potential's lowest saddle for a stage, unless that fails. "], "molecules": {"BCl3": {"spin": "singlet", "reacting_bonds": ["B–Cl 1.74 Å, order 1.33"], "charges_e": ["B +0.16"], "dipole_D": 0.0, "symmetry_number": 6}, "CH3C(O)OH": {"spin": "singlet", "reacting_bonds": ["H–O 0.97 Å, order 0.95"], "dipole_D": 1.77, "symmetry_number": 1}, "BCl2OC(CH3)(O)": {"spin": "singlet", "reacting_bonds": ["B–O 1.36 Å, order 1.33; summed over that group's 2 donor atoms, 1.36"], "charges_e": ["B +0.22"], "dipole_D": 2.85, "symmetry_number": 1}, "HCl": {"spin": "singlet", "reacting_bonds": ["H–Cl 1.28 Å, order 0.99"], "dipole_D": 1.26, "symmetry_number": 1}}, "reaction_enthalpy_at_298_K_kJ_mol": {"ωB97M-V": -18.9, "PW6B95-D3(BJ)": -16.3, "PBE0-D3(BJ)": -11.7, "r²SCAN-D4": -15.0, "CCSD(T)": -20.4, "range": "8.7 kJ/mol, 53% of their mean size", "signs": "agree"}, "of_which_zero_point_kJ_mol": -10.7, "reaction_entropy_at_298_K_J_mol_K": -8.0, "ωB97M-V_reaction_free_energy_at_1_bar_kJ_mol": {"100 °C": -15.5, "200 °C": -14.3, "300 °C": -13.2, "400 °C": -12.1}, "paths": [{"whole_spin": "singlet", "tries": 192, "path": "The lowest found. A lower one may exist.", "stages": [{"saddle_between": "the reactants' complex and the products' complex, by descents in DFT", "imaginary_mode_cm-1": "330i", "enthalpy_over_the_free_reactants_at_298_K_kJ_mol": {"ωB97M-V": -20.0, "PW6B95-D3(BJ)": -15.3, "PBE0-D3(BJ)": -25.2, "r²SCAN-D4": -31.2, "CCSD(T)": -14.0, "range": "17.2 kJ/mol, 81% of their mean size", "signs": "agree"}, "of_which_zero_point_kJ_mol": -6.9, "entropy_at_298_K_J_mol_K": -169.0, "parting": ["B–Cl 2.35 Å, order 0.47", "H–O 1.42 Å, order 0.24"], "forming": ["B–O 1.42 Å, order 1.08; summed over that group's 2 donor atoms, 1.10", "H–Cl 1.40 Å, order 0.72"], "charge_on_the_first_reactants_atoms_e": -0.13, "structure_Å": "Cl 0.00 0.00 0.00; B -0.36 1.67 0.49; Cl 0.77 2.95 0.07; Cl -2.19 2.12 -0.91; C -2.15 1.04 3.66; H -1.35 0.35 3.97; H -3.13 0.65 3.96; H -1.95 2.01 4.15; C -2.08 1.21 2.18; O -0.99 1.82 1.75; O -2.98 0.83 1.42; H -2.76 1.39 0.14"}], "lowest_complexes_found": [{"what": "the reactants' complex", "enthalpy_over_the_free_reactants_at_298_K_kJ_mol": {"ωB97M-V": -58.8, "PW6B95-D3(BJ)": -51.3, "PBE0-D3(BJ)": -60.1, "r²SCAN-D4": -58.6, "range": "8.8 kJ/mol, 15% of their mean size", "signs": "agree"}, "entropy_at_298_K_J_mol_K": -166.9, "parting": ["B–Cl 1.87 Å, order 1.03", "H–O 1.00 Å, order 0.84"], "forming": ["B–O 1.56 Å, order 0.78", "H–Cl 2.04 Å, order 0.17"], "charge_on_the_first_reactants_atoms_e": -0.35}]}], "rates": {"°C": [100, 200, 300, 400], "log10_rate_constant_cm3_per_molecule_and_s": {"ωB97M-V": [-12.5, -12.9, -13.2, -13.3], "PW6B95-D3(BJ)": [-13.1, -13.4, -13.6, -13.7], "PBE0-D3(BJ)": [-11.8, -12.3, -12.7, -12.9], "r²SCAN-D4": [-10.9, -11.7, -12.1, -12.4], "CCSD(T)": [-13.3, -13.6, -13.7, -13.8], "range": [2.4, 1.9, 1.6, 1.4]}, "ωB97M-V_log10_chance_per_collision": [-3.0, -3.5, -3.8, -4.0], "ωB97M-V_limited_at_300_°C_by": "a saddle", "ωB97M-V_tunnelling_factor_at_the_highest_saddle": [1.0, 1.0, 1.0, 1.0]}, "doubts": ["Some of these results are doubtful; see the notes after them."], "notes_on_the_results": {"doubts": ["Its highest saddle lies below the free reactants in electronic energy, where transition-state theory overstates the rate. No barrier was sought on the way into the complex before it."]}, "run_times": ["search over shapes, conformers and spins, with the learned potential OrbMol-v2, 4 runs (2 to 10 atoms): 10 to 44 s each on 4 vCPUs (AMD EPYC, Intel Xeon).", "ωB97X-D3(BJ) relaxations and vibrations, and single points in four functionals, in PySCF, 3 runs (2 to 8 atoms): 8 to 142 s each on 4 vCPUs (AMD EPYC).", "ωB97X-D3(BJ) relaxations and vibrations, and single points in four functionals, in PySCF (10 atoms): 404 s on 8 vCPUs (AMD EPYC).", "search for a reaction's path, with the learned potential OrbMol-v2, 2 runs (12 atoms): 395 to 466 s each on 16 vCPUs (AMD EPYC).", "ωB97X-D3(BJ) saddle search and vibrations, and single points in four functionals, in PySCF (12 atoms): 2,038 s on 8 vCPUs (AMD EPYC).", "ωB97X-D3(BJ) relaxation of a complex, its vibrations, and single points in four functionals, in PySCF (12 atoms): 953 s on 8 vCPUs (AMD EPYC).", "CCSD(T) in a triple-zeta basis, and MP2 in that and a quadruple-zeta one, in PySCF, 2 runs (10 to 12 atoms): 670 to 1,561 s each on 16 vCPUs (AMD EPYC).", "CCSD(T) in a triple-zeta basis, and MP2 in that and a quadruple-zeta one, in PySCF, 2 runs (2 to 4 atoms): 4 to 63 s each on 4 vCPUs (AMD EPYC).", "CCSD(T) in a triple-zeta basis, and MP2 in that and a quadruple-zeta one, in PySCF (8 atoms): 94 s on 8 vCPUs (AMD EPYC)."]}